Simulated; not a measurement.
{"material": "P-4m2 InGaP₂(001) [zincblende (100)] on Pnma Sr₂Si(001)", "family": "junctions of semiconductors and insulators", "design": {"substrate": "Sr2Si", "film": "InGaP2", "fit": 1}, "method": "One abrupt interface between two stoichiometric slabs in vacuum, at 0 K, with the film strained to the substrate. Indices are on the axes of each space group's standard setting. Each crystal was relaxed beforehand in r²SCAN+rVV10 in VASP. The learned potential PET-MAD ranked its faces and endings, and with D3 chose the arrangement, and but for magnetic metals and some other magnets set the film's thinning and inner displacements and each slab's far face, which DFT holds as they are. r²SCAN+rVV10 in our DFT code (PAW, 480 eV, dipole correction) relaxed up to 6 Å on each side of the interface, and the same atoms of each slab alone, for up to three pairs of endings. The values are those of the pair with the highest work of separation less the cost of its two cuts, which is the potential's less what the bare slabs gain in DFT. Band edges are those of the unstrained bulk crystals in HSE06, plus any spin–orbit shift from r²SCAN in VASP, lined up by the atoms' potentials in each slab's middle, and followed to the interface along any field there.", "check_against_measurements": {"summary": "The valence offsets were compared with published measurements on 103 pairs, whatever face was measured, and the conduction offsets on 40, many of them derived from measured gaps. They were 0.91 and 0.93 eV off (root mean square). Half of the valence offsets were within 0.38 eV, but 19 missed by over 1 eV, and the worst by 3.9 eV. Sorted afterwards, those with a face that is said to be made neutral by a partly filled plane, or with a warning of a field, did no better than predicting no change, and those with a gap of over 6 eV were about 1.2 eV off. The work and the dipole are unchecked. About a fifth of the library was added after this comparison: most of its magnets, ordered alloys and semimetals, every crystal of over 24 atoms, and those with Pr, Nd or a noble gas.", "properties": {"valence offset": {"bar": "missed, with a mean error in a change of 0.92 eV, against a bar of 0.35 and 1.76 for predicting no change", "least_change_taken_as_resolved": "0.95 eV"}, "conduction offset": {"bar": "missed, with a mean error in a change of 0.70 eV, against a bar of 0.35 and 1.42 for predicting no change", "least_change_taken_as_resolved": "0.95 eV"}}}, "warnings": ["Under this face, InGaP₂'s ordered cell has planes with unlike shares of In and Ga, where a random alloy's are alike. So its bare levels and the values belong to this ordering and ending, and needn't be the alloy's.", "InGaP₂ is a small ordered cell, which stands for a crystal whose mixed atoms are usually disordered. Its gap and band edges may differ from a random one's by a few tenths of an eV.", "Nothing tests how far the two crystals would react in time, or whether this interface could be grown. Other faces, endings or oxygen contents can give very different values."], "caution": "Some of these results are doubtful; see the notes after them.", "substrate": {"formula": "Sr2Si", "space_group": "Pnma", "lattice_lengths_A": [8.091, 5.12, 9.56], "face": "(001)", "cells_in_the_ending": 1, "outer_planes_before_relaxing": "Sr, SrSi at 0.8 Å, SrSi at 2.5 Å", "on_the_relaxed_bare_face": "each element's outermost atom lies at a depth of 0.0 Å for Sr and 0.8 Å for Si", "hse06_gap_eV": 0.79, "r2scan_rvv10_gap_without_spin_orbit_coupling_eV": 0.59, "spin_orbit_coupling_included": true, "bare_ionisation_energy_eV": 2.72, "bare_electron_affinity_eV": 1.93}, "film": {"formula": "InGaP2", "space_group": "P-4m2", "lattice_lengths_A": [3.985, 3.985, 5.709], "face": "(001)", "cells_in_the_ending": 2, "outer_planes_before_relaxing": "Ga, P₂ at 1.3 Å, In₂ at 2.9 Å", "on_the_relaxed_bare_face": "each element's outermost atom lies at a depth of 0.0 Å for Ga, 0.1 Å for P and 1.8 Å for In", "note": "The lattice lengths are the unstrained crystal's, and the bare levels the strained film's.", "hse06_gap_eV": 1.78, "r2scan_rvv10_gap_without_spin_orbit_coupling_eV": 1.39, "spin_orbit_coupling_included": true, "bare_ionisation_energy_eV": 5.27, "bare_electron_affinity_eV": 3.49}, "fit": "8 cells of InGaP₂(001) on 3 of Sr₂Si(001), with [100] along [100], in 124.3 Å² and 218 atoms; the film is strained by +1.5% and −3.6% in the plane and +1.1% along its normal", "values": {"valence_offset_eV": -0.42, "conduction_offset_eV": 0.57, "work_of_separation_J_per_m2": 1.39, "shortest_distance_across_A": 2.38, "interface_dipole_eV": 2.13, "alignment": "straddling (type I), with the lower conduction edge in Sr₂Si and the higher valence edge in Sr₂Si"}, "standard_errors": {}, "definitions": {"valence_offset_eV": "The film's valence edge less the substrate's.", "conduction_offset_eV": "The film's conduction edge less the substrate's.", "work_of_separation_J_per_m2": "The energy to part the interface into two relaxed slabs, with the film still strained.", "shortest_distance_across_A": "The shortest distance between an atom of the substrate and one of the film.", "interface_dipole_eV": "How far joining raises the film's levels against the substrate's, from where a common vacuum level puts them."}, "search": ["the learned potential PET-MAD, with D3's dispersion, relaxed 32 placings of 2 pairs of endings, and has a work of separation of 1.51 J/m² for this one", "Sr₂Si ends, before relaxing and in one cell of its face, in Sr, SrSi at 0.8 Å, SrSi at 2.5 Å", "InGaP₂(001) is made neutral by a partly filled outer plane, and ends, before relaxing and in 2 cells of its face, in Ga, P₂ at 1.3 Å, In₂ at 2.9 Å", "InGaP₂'s indices are on its ordered cell's axes, and its (001) is the (100) face of its parent zincblende"], "other_endings": ["in the same DFT with InGaP₂ ending in In, P₂ at 1.5 Å, Ga₂ at 2.9 Å, which ranks 0.10 J/m² behind: valence offset −0.62 eV, conduction offset +0.37 eV, dipole +1.47 eV and work of separation 1.38 J/m², with a bare ionisation energy of 4.81 eV for InGaP₂ and In–Si nearest across (its joined cell's furthest atom, of In, moved 3.01 Å; less sure, for next to no gap in the joined cell, a rearranged joined cell and the start of a reaction or of mixing)"], "bonding": "shortest distance across 2.38 Å (Ga–Si, the film's atom first); contacts within 1.17 times their covalent radii and 0.7 Å of both atoms' shortest: Ga–Si 2.4 per nm² at 2.38–2.42 Å, P–Sr 11.3 per nm² at 2.83–3.50 Å, Ga–Sr 2.4 per nm² at 3.11–3.24 Å, In–Sr 1.6 per nm² at 3.56 Å", "structure": {"cell_A": [[0.0, 8.091, 0.0], [-15.361, 0.0, 0.0], [0.0, 0.0, 60.48]], "symbols": "Sr Si Sr Sr Si Sr Sr Si Sr Sr Si Sr Sr Si Sr Sr Si Sr Sr Si Sr Sr Si Sr Sr Si Sr Sr Si Sr Sr Si Sr Sr Si Sr Sr Si Sr Sr Si Sr Sr Si Sr Sr Si Sr Sr Si Sr Sr Si Sr Sr Si Sr Sr Si Sr Sr Si Sr Sr Si Sr Sr Si Sr Sr Si Sr Sr Si Sr Sr Si Sr Sr Si Sr Sr Si Sr Sr Si Sr Sr Si Sr Ga P P In In P P Ga Ga P P In In P P Ga Ga P P In In P P Ga Ga P P In In P P Ga Ga P P In In P P Ga Ga P P In In P P Ga Ga P P In In P P Ga Ga P P In In P P Ga Ga P P In In P P Ga Ga P P In In P P Ga Ga P P In In P P Ga Ga P P In In P P Ga Ga P P In In P P Ga Ga P P In In P P Ga Ga P P In In P P Ga Ga P P In In P P Ga", "substrate_atoms": 90, "positions_from_the_learned_potential_A": [[-6.4, 3.73, 7.65], [-8.96, 2.08, 8.43], [-8.97, 7.06, 8.29], [-6.4, 1.16, 10.02], [-6.41, 6.07, 10.07], [-8.96, 4.01, 10.87], [-8.96, 8.0, 12.32], [-6.4, 2.05, 13.03], [-6.4, 5.27, 13.26], [-8.96, 2.82, 14.75], [-8.96, 6.04, 14.99], [-6.4, 0.15, 15.68], [-6.4, 4.2, 17.11], [-8.96, 1.99, 17.81], [-8.96, 6.86, 18.04], [-6.4, 1.23, 19.53], [-6.4, 6.1, 19.77], [-8.96, 3.89, 20.46], [-8.96, 7.94, 21.89], [-6.4, 2.05, 22.59], [-6.4, 5.27, 22.82], [-8.96, 2.82, 24.31], [-8.96, 6.04, 24.55], [-6.39, 0.06, 25.09], [-6.4, 3.48, 27.05], [-9.15, 1.89, 27.36], [-8.71, 6.9, 27.72], [-6.4, 0.58, 30.59], [-6.4, 5.37, 29.44], [-9.36, 3.93, 29.83], [-1.28, 3.73, 7.65], [-3.84, 2.08, 8.43], [-3.85, 7.06, 8.29], [-1.28, 1.16, 10.02], [-1.29, 6.07, 10.07], [-3.84, 4.01, 10.87], [-3.84, 8.0, 12.32], [-1.28, 2.05, 13.03], [-1.28, 5.27, 13.26], [-3.84, 2.82, 14.75], [-3.84, 6.04, 14.99], [-1.28, 0.15, 15.68], [-1.28, 4.2, 17.11], [-3.84, 1.99, 17.81], [-3.84, 6.86, 18.04], [-1.28, 1.23, 19.53], [-1.28, 6.1, 19.77], [-3.84, 3.89, 20.46], [-3.84, 7.94, 21.89], [-1.28, 2.05, 22.59], [-1.28, 5.27, 22.82], [-3.84, 2.82, 24.31], [-3.84, 6.04, 24.55], [-1.39, 0.12, 25.43], [-1.26, 4.08, 26.62], [-3.65, 1.88, 27.36], [-4.09, 6.9, 27.71], [-0.93, 1.22, 29.43], [-1.4, 6.15, 28.93], [-3.44, 3.92, 29.83], [-11.52, 3.73, 7.65], [-14.08, 2.08, 8.43], [-14.09, 7.06, 8.29], [-11.52, 1.16, 10.02], [-11.53, 6.07, 10.07], [-14.08, 4.01, 10.87], [-14.08, 8.0, 12.32], [-11.52, 2.05, 13.03], [-11.52, 5.27, 13.26], [-14.08, 2.82, 14.75], [-14.08, 6.04, 14.99], [-11.52, 0.15, 15.68], [-11.52, 4.2, 17.11], [-14.08, 1.99, 17.81], [-14.08, 6.86, 18.04], [-11.52, 1.23, 19.53], [-11.52, 6.1, 19.77], [-14.08, 3.89, 20.46], [-14.08, 7.94, 21.89], [-11.52, 2.05, 22.59], [-11.52, 5.27, 22.82], [-14.08, 2.82, 24.31], [-14.08, 6.04, 24.55], [-11.41, 0.12, 25.42], [-11.54, 4.08, 26.61], [-14.09, 1.93, 27.26], [-14.08, 6.85, 27.49], [-11.86, 1.22, 29.42], [-11.41, 6.15, 28.93], [-14.08, 5.27, 30.76], [-14.08, 7.1, 52.83], [-2.56, 5.24, 52.76], [-14.08, 4.91, 52.76], [-0.64, 1.03, 51.06], [-0.64, 5.07, 51.06], [-0.64, 7.1, 49.53], [-0.64, 3.05, 49.53], [-14.08, 7.1, 48.18], [-14.08, 3.05, 48.18], [-2.56, 5.08, 46.9], [-14.08, 5.08, 46.9], [-0.64, 1.03, 45.29], [-0.64, 5.08, 45.29], [-0.64, 7.1, 43.77], [-0.64, 3.05, 43.77], [-14.08, 7.1, 42.41], [-14.08, 3.05, 42.41], [-2.56, 5.08, 41.13], [-14.08, 5.08, 41.13], [-0.64, 1.03, 39.51], [-0.64, 5.08, 39.51], [-0.64, 7.1, 38.0], [-0.64, 3.05, 38.0], [-14.08, 7.1, 36.64], [-14.08, 3.05, 36.64], [-2.58, 5.07, 35.36], [-14.09, 5.07, 35.35], [-0.68, 1.15, 33.79], [-0.68, 5.12, 33.74], [-0.41, 7.25, 32.29], [-0.77, 3.11, 32.06], [-14.07, 2.1, 31.41], [-6.4, 7.1, 52.83], [-10.24, 5.24, 52.76], [-6.4, 4.91, 52.76], [-8.32, 1.03, 51.06], [-8.32, 5.07, 51.06], [-8.32, 7.1, 49.53], [-8.32, 3.05, 49.53], [-6.4, 7.1, 48.18], [-6.4, 3.05, 48.18], [-10.24, 5.08, 46.9], [-6.4, 5.08, 46.9], [-8.32, 1.03, 45.29], [-8.32, 5.08, 45.29], [-8.32, 7.1, 43.77], [-8.32, 3.05, 43.77], [-6.4, 7.1, 42.41], [-6.4, 3.05, 42.41], [-10.24, 5.08, 41.13], [-6.4, 5.08, 41.13], [-8.32, 1.03, 39.51], [-8.32, 5.08, 39.51], [-8.32, 7.1, 38.0], [-8.32, 3.05, 38.0], [-6.4, 7.1, 36.64], [-6.4, 3.05, 36.64], [-10.23, 5.07, 35.36], [-6.4, 5.08, 35.35], [-8.35, 0.86, 33.76], [-8.32, 5.02, 33.72], [-8.39, 7.0, 32.07], [-8.31, 2.9, 32.25], [-6.4, 3.86, 31.27], [-2.56, 3.05, 52.83], [-6.4, 1.2, 52.76], [-2.56, 0.86, 52.76], [-4.48, 5.07, 51.06], [-4.48, 1.03, 51.06], [-4.48, 3.05, 49.53], [-4.48, 7.1, 49.53], [-2.56, 3.05, 48.18], [-2.56, 7.1, 48.18], [-6.4, 1.03, 46.9], [-2.56, 1.03, 46.9], [-4.48, 5.08, 45.29], [-4.48, 1.03, 45.29], [-4.48, 3.05, 43.77], [-4.48, 7.1, 43.77], [-2.56, 3.05, 42.41], [-2.56, 7.1, 42.41], [-6.4, 1.03, 41.13], [-2.56, 1.03, 41.13], [-4.48, 5.08, 39.51], [-4.48, 1.03, 39.51], [-4.48, 3.05, 38.0], [-4.48, 7.1, 38.0], [-2.56, 3.05, 36.64], [-2.56, 7.1, 36.64], [-6.41, 0.98, 35.36], [-2.57, 1.04, 35.4], [-4.48, 5.02, 33.72], [-4.45, 0.86, 33.76], [-4.49, 2.91, 32.24], [-4.41, 7.0, 32.07], [-2.3, 6.81, 31.08], [-10.24, 3.05, 52.83], [-14.08, 1.2, 52.76], [-10.24, 0.86, 52.76], [-12.16, 5.07, 51.06], [-12.16, 1.03, 51.06], [-12.16, 3.05, 49.53], [-12.16, 7.1, 49.53], [-10.24, 3.05, 48.18], [-10.24, 7.1, 48.18], [-14.08, 1.03, 46.9], [-10.24, 1.03, 46.9], [-12.16, 5.08, 45.29], [-12.16, 1.03, 45.29], [-12.16, 3.05, 43.77], [-12.16, 7.1, 43.77], [-10.24, 3.05, 42.41], [-10.24, 7.1, 42.41], [-14.08, 1.03, 41.13], [-10.24, 1.03, 41.13], [-12.16, 5.08, 39.51], [-12.16, 1.03, 39.51], [-12.16, 3.05, 38.0], [-12.16, 7.1, 38.0], [-10.24, 3.05, 36.64], [-10.24, 7.1, 36.64], [-14.08, 1.07, 35.38], [-10.23, 1.04, 35.4], [-12.13, 5.12, 33.74], [-12.13, 1.16, 33.79], [-12.02, 3.12, 32.06], [-12.39, 7.25, 32.29], [-10.5, 6.82, 31.08]], "relaxed_positions_A": [[-6.4, 3.73, 7.65], [-8.96, 2.08, 8.43], [-8.97, 7.06, 8.29], [-6.4, 1.16, 10.02], [-6.41, 6.07, 10.07], [-8.96, 4.01, 10.87], [-8.96, 8.0, 12.32], [-6.4, 2.05, 13.03], [-6.4, 5.27, 13.26], [-8.96, 2.82, 14.75], [-8.96, 6.04, 14.99], [-6.4, 0.15, 15.68], [-6.4, 4.2, 17.11], [-8.96, 1.99, 17.81], [-8.96, 6.86, 18.04], [-6.4, 1.23, 19.53], [-6.4, 6.1, 19.77], [-8.96, 3.89, 20.46], [-8.96, 7.94, 21.89], [-6.4, 2.05, 22.59], [-6.4, 5.27, 22.82], [-8.96, 2.82, 24.31], [-8.96, 6.04, 24.55], [-6.4, 0.06, 25.1], [-6.4, 3.51, 27.0], [-9.16, 1.87, 27.37], [-8.71, 6.87, 27.7], [-6.4, 0.6, 30.56], [-6.4, 5.34, 29.43], [-9.36, 3.93, 29.86], [-1.28, 3.73, 7.65], [-3.84, 2.08, 8.43], [-3.85, 7.06, 8.29], [-1.28, 1.16, 10.02], [-1.29, 6.07, 10.07], [-3.84, 4.01, 10.87], [-3.84, 8.0, 12.32], [-1.28, 2.05, 13.03], [-1.28, 5.27, 13.26], [-3.84, 2.82, 14.75], [-3.84, 6.04, 14.99], [-1.28, 0.15, 15.68], [-1.28, 4.2, 17.11], [-3.84, 1.99, 17.81], [-3.84, 6.86, 18.04], [-1.28, 1.23, 19.53], [-1.28, 6.1, 19.77], [-3.84, 3.89, 20.46], [-3.84, 7.94, 21.89], [-1.28, 2.05, 22.59], [-1.28, 5.27, 22.82], [-3.84, 2.82, 24.31], [-3.84, 6.04, 24.55], [-1.39, 0.12, 25.4], [-1.26, 4.09, 26.62], [-3.65, 1.87, 27.37], [-4.09, 6.87, 27.7], [-0.95, 1.18, 29.45], [-1.4, 6.14, 28.94], [-3.44, 3.92, 29.85], [-11.52, 3.73, 7.65], [-14.08, 2.08, 8.43], [-14.09, 7.06, 8.29], [-11.52, 1.16, 10.02], [-11.53, 6.07, 10.07], [-14.08, 4.01, 10.87], [-14.08, 8.0, 12.32], [-11.52, 2.05, 13.03], [-11.52, 5.27, 13.26], [-14.08, 2.82, 14.75], [-14.08, 6.04, 14.99], [-11.52, 0.15, 15.68], [-11.52, 4.2, 17.11], [-14.08, 1.99, 17.81], [-14.08, 6.86, 18.04], [-11.52, 1.23, 19.53], [-11.52, 6.1, 19.77], [-14.08, 3.89, 20.46], [-14.08, 7.94, 21.89], [-11.52, 2.05, 22.59], [-11.52, 5.27, 22.82], [-14.08, 2.82, 24.31], [-14.08, 6.04, 24.55], [-11.41, 0.12, 25.4], [-11.54, 4.09, 26.62], [-14.08, 1.96, 27.29], [-14.08, 6.87, 27.48], [-11.85, 1.19, 29.45], [-11.4, 6.14, 28.94], [-14.08, 5.3, 30.75], [-14.08, 7.12, 52.83], [-2.56, 5.26, 52.77], [-14.08, 4.93, 52.77], [-0.64, 1.05, 51.07], [-0.64, 5.09, 51.07], [-0.64, 7.12, 49.54], [-0.64, 3.07, 49.54], [-14.08, 7.12, 48.19], [-14.08, 3.07, 48.19], [-2.56, 5.09, 46.91], [-14.08, 5.09, 46.91], [-0.64, 1.05, 45.29], [-0.64, 5.09, 45.29], [-0.64, 7.12, 43.78], [-0.64, 3.07, 43.78], [-14.08, 7.12, 42.42], [-14.08, 3.07, 42.42], [-2.56, 5.09, 41.14], [-14.08, 5.09, 41.14], [-0.64, 1.05, 39.52], [-0.64, 5.09, 39.52], [-0.64, 7.12, 38.0], [-0.64, 3.07, 38.0], [-14.08, 7.12, 36.65], [-14.08, 3.07, 36.65], [-2.57, 5.09, 35.36], [-14.08, 5.09, 35.33], [-0.68, 1.17, 33.78], [-0.67, 5.14, 33.72], [-0.42, 7.27, 32.27], [-0.79, 3.13, 32.05], [-14.08, 2.13, 31.41], [-6.4, 7.12, 52.83], [-10.24, 5.26, 52.77], [-6.4, 4.93, 52.77], [-8.32, 1.05, 51.07], [-8.32, 5.09, 51.07], [-8.33, 7.12, 49.54], [-8.32, 3.07, 49.54], [-6.4, 7.12, 48.19], [-6.4, 3.07, 48.19], [-10.24, 5.09, 46.91], [-6.4, 5.09, 46.91], [-8.32, 1.05, 45.29], [-8.32, 5.09, 45.29], [-8.32, 7.12, 43.78], [-8.32, 3.07, 43.78], [-6.4, 7.12, 42.42], [-6.4, 3.07, 42.42], [-10.24, 5.09, 41.14], [-6.4, 5.09, 41.14], [-8.32, 1.05, 39.52], [-8.32, 5.09, 39.52], [-8.32, 7.12, 38.0], [-8.32, 3.07, 38.0], [-6.4, 7.12, 36.65], [-6.4, 3.07, 36.65], [-10.23, 5.09, 35.36], [-6.4, 5.1, 35.34], [-8.35, 0.84, 33.77], [-8.33, 5.03, 33.72], [-8.36, 7.0, 32.06], [-8.31, 2.9, 32.27], [-6.4, 3.87, 31.31], [-2.56, 3.07, 52.83], [-6.4, 1.22, 52.77], [-2.56, 0.88, 52.77], [-4.48, 5.09, 51.07], [-4.48, 1.05, 51.07], [-4.48, 3.07, 49.54], [-4.48, 7.12, 49.54], [-2.56, 3.07, 48.19], [-2.56, 7.12, 48.19], [-6.4, 1.05, 46.91], [-2.56, 1.05, 46.91], [-4.48, 5.09, 45.29], [-4.48, 1.05, 45.29], [-4.48, 3.07, 43.78], [-4.48, 7.12, 43.78], [-2.56, 3.07, 42.42], [-2.56, 7.12, 42.42], [-6.4, 1.05, 41.14], [-2.56, 1.05, 41.14], [-4.48, 5.09, 39.52], [-4.48, 1.05, 39.52], [-4.48, 3.07, 38.0], [-4.48, 7.12, 38.0], [-2.56, 3.07, 36.65], [-2.56, 7.12, 36.65], [-6.4, 0.99, 35.36], [-2.57, 1.06, 35.4], [-4.47, 5.03, 33.72], [-4.46, 0.85, 33.77], [-4.49, 2.9, 32.27], [-4.44, 7.0, 32.06], [-2.32, 6.81, 31.08], [-10.24, 3.07, 52.83], [-14.08, 1.22, 52.77], [-10.24, 0.88, 52.77], [-12.16, 5.09, 51.07], [-12.16, 1.05, 51.07], [-12.17, 3.07, 49.54], [-12.16, 7.12, 49.54], [-10.24, 3.07, 48.19], [-10.24, 7.12, 48.19], [-14.08, 1.05, 46.91], [-10.24, 1.05, 46.91], [-12.16, 5.09, 45.29], [-12.16, 1.05, 45.29], [-12.16, 3.07, 43.78], [-12.16, 7.12, 43.78], [-10.24, 3.07, 42.42], [-10.24, 7.12, 42.42], [-14.08, 1.05, 41.14], [-10.24, 1.05, 41.14], [-12.16, 5.09, 39.52], [-12.16, 1.05, 39.52], [-12.16, 3.07, 38.0], [-12.16, 7.12, 38.0], [-10.24, 3.07, 36.65], [-10.24, 7.12, 36.65], [-14.08, 1.09, 35.37], [-10.23, 1.06, 35.4], [-12.13, 5.14, 33.72], [-12.13, 1.17, 33.78], [-12.01, 3.13, 32.05], [-12.38, 7.27, 32.27], [-10.48, 6.81, 31.08]], "largest_force_eV_per_A": 0.033}, "notes_on_the_results": {"warnings": ["InGaP₂'s bare levels, and so the dipole, are those of its partly filled plane, and may be far from a real surface's. So may the line-up, where the crystals hardly bond.", "The joined cell has next to no gap in r²SCAN, so the offsets depend on how the states there are filled.", "The joined cell has rearranged, moving an atom of Sr in Sr₂Si by 1.6 Å, and another search could end elsewhere.", "The crystals have begun to react or mix, and the values include that. These atoms have lost at least half of their shortest bonds to their own crystal, and are bonded to the other: 1 Sr of Sr₂Si (from Si to P)."]}, "run_times": ["structure search with the learned potential PET-MAD and D3 (218 atoms): 735 s on 16 vCPUs (AMD EPYC).", "r²SCAN+rVV10 potentials and edges of a bulk crystal in our DFT code, 2 runs (4 to 12 atoms): 5 to 6 s each on 16 vCPUs (AMD EPYC).", "HSE06 band edges of a bulk crystal in our DFT code, 2 runs (4 to 12 atoms): 8 to 10 s each on 16 vCPUs (AMD EPYC).", "r²SCAN+rVV10 relaxation of a slab in our DFT code, 5 runs (90 to 218 atoms): 87 to 1,039 s each on 16 vCPUs (AMD EPYC, Intel Xeon).", "r²SCAN+rVV10 single point of a slab in our DFT code, 2 runs (218 atoms): 237 to 267 s each on 60 vCPUs (AMD EPYC).", "r²SCAN+rVV10 single point of a slab in our DFT code, 3 runs (90 to 128 atoms): 111 to 149 s each on 16 vCPUs (AMD EPYC)."]}